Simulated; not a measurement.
{"series": "Wet etching by water, helped by acetic acid, with 3 further water molecules: Si–NHSiH₃, with NH₂ or F on the centre", "what_changes": "the number of F groups on the centre", "about": "These values are gathered from the members' own records, and the series may have further members that aren't given here. A pair of members is compared in the methods that have both. The methods disagree on it if two put it in opposite orders, each by more than any stated margin, and it's otherwise too close to tell if one is within that margin. Signs are counted likewise. A percentage is null where the mean size is within the margin. Agreement between methods doesn't show that they're right.", "quantities": [{"quantity": "the free-energy barrier at 25 °C, in kJ/mol, as the largest rise from the separate reactants, their complex or an intermediate", "methods_and_checks": ["Each cluster is a free molecule, whose name gives the bond that breaks after a dash, or as atoms 1 and 2 of its SMILES, and one step's rate isn't a film's etch rate. The functionals' values are def2-TZVPD single points by PySCF 2.15.1, in SMD water unless another continuum is named, on B3LYP-D4's structures, which a learned potential proposed, and with B3LYP-D4's vibrations. Any CCSD(T) is Psi4 1.11's DLPNO, with MP2's correction to the basis limit and ωB97M-V's solvation. The separate reactants are the cluster alone, and the etchant with its waters, each at 1 mol/L but for water, which is pure. Every method's barrier is along the path whose top is the lowest found by ωB97M-V, though it may start from a minimum beside that path, and every method's highest free energy is on that same path, which needn't be the lowest by the other methods. These calculations missed their check against measurements. ωB97M-V's barriers are 13 kJ/mol (17%) off on average for molecules in water, and order 49 of 53 clearly different pairs rightly, but its differences are about as far off as the measured ones are large. Against films' etch rates it's 27 kJ/mol (30%) off for Si, Ge and their compounds, and 44 (54%) too low for metals' oxides. It orders only 24 of 35 clear pairs of films rightly, and wrongly makes nitride faster than silica in dilute HF, and Ge slower than Si in H₂O₂.", "Water's own path also runs in such a bath, so a barrier above water's doesn't mean that this etchant slows the step."]}, {"quantity": "the path's highest free energy above the separate reactants at 25 °C, in kJ/mol", "methods_and_checks": ["Each cluster is a free molecule, whose name gives the bond that breaks after a dash, or as atoms 1 and 2 of its SMILES, and one step's rate isn't a film's etch rate. The functionals' values are def2-TZVPD single points by PySCF 2.15.1, in SMD water unless another continuum is named, on B3LYP-D4's structures, which a learned potential proposed, and with B3LYP-D4's vibrations. Any CCSD(T) is Psi4 1.11's DLPNO, with MP2's correction to the basis limit and ωB97M-V's solvation. The separate reactants are the cluster alone, and the etchant with its waters, each at 1 mol/L but for water, which is pure. Every method's barrier is along the path whose top is the lowest found by ωB97M-V, though it may start from a minimum beside that path, and every method's highest free energy is on that same path, which needn't be the lowest by the other methods. These calculations missed their check against measurements. ωB97M-V's barriers are 13 kJ/mol (17%) off on average for molecules in water, and order 49 of 53 clearly different pairs rightly, but its differences are about as far off as the measured ones are large. Against films' etch rates it's 27 kJ/mol (30%) off for Si, Ge and their compounds, and 44 (54%) too low for metals' oxides. It orders only 24 of 35 clear pairs of films rightly, and wrongly makes nitride faster than silica in dilute HF, and Ge slower than Si in H₂O₂.", "Water's own path also runs in such a bath, so a barrier above water's doesn't mean that this etchant slows the step."], "members": [{"member": "Si(NH₂)₃–NHSiH₃", "ωB97M-V": 31.6, "PBE0-D3(BJ)": 26.6, "r²SCAN-D4": 25.2, "LC-ωPBE-D3(BJ)": 28.2, "ωB97M-V in C-PCM": 48.5}, {"member": "Si(NH₂)₂F–NHSiH₃", "ωB97M-V": 32.3, "PBE0-D3(BJ)": 34.1, "r²SCAN-D4": 28.2, "LC-ωPBE-D3(BJ)": 34.6, "ωB97M-V in C-PCM": 38.2}, {"member": "SiF₃–NHSiH₃", "ωB97M-V": 31.2, "PBE0-D3(BJ)": 32.7, "r²SCAN-D4": 29.7, "LC-ωPBE-D3(BJ)": 35.1, "ωB97M-V in C-PCM": 41.6}], "agreement": {"margin": 4.0, "all methods": {"on_each_member's_sign": {"agree": 3, "disagree": 0}, "on_each_pair's_order": {"agree": 0, "disagree": 2, "too_close_to_tell": 1}}, "PBE0-D3(BJ) against ωB97M-V": {"on_each_member's_sign": {"agree": 3, "disagree": 0}, "on_each_pair's_order": {"agree": 0, "disagree": 0, "too_close_to_tell": 3}, "mean_difference": -0.567, "mean_absolute_difference_as_percent_of_the_mean_size": 8.7, "mean_absolute_difference_in_changes_between_members_as_percent_of_their_mean_size": null}, "r²SCAN-D4 against ωB97M-V": {"on_each_member's_sign": {"agree": 3, "disagree": 0}, "on_each_pair's_order": {"agree": 0, "disagree": 0, "too_close_to_tell": 3}, "mean_difference": -4.0, "mean_absolute_difference_as_percent_of_the_mean_size": 12.6, "mean_absolute_difference_in_changes_between_members_as_percent_of_their_mean_size": null}, "LC-ωPBE-D3(BJ) against ωB97M-V": {"on_each_member's_sign": {"agree": 3, "disagree": 0}, "on_each_pair's_order": {"agree": 0, "disagree": 0, "too_close_to_tell": 3}, "mean_difference": 0.933, "mean_absolute_difference_as_percent_of_the_mean_size": 10.1, "mean_absolute_difference_in_changes_between_members_as_percent_of_their_mean_size": null}, "ωB97M-V in C-PCM against ωB97M-V": {"on_each_member's_sign": {"agree": 3, "disagree": 0}, "on_each_pair's_order": {"agree": 0, "disagree": 0, "too_close_to_tell": 3}, "mean_difference": 11.1, "mean_absolute_difference_as_percent_of_the_mean_size": 34.9, "mean_absolute_difference_in_changes_between_members_as_percent_of_their_mean_size": null}}}]}